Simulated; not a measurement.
{"material": "amorphous Al₅₃Si₃₅Sr₁₂ oxynitride with 15% N", "family": "silicate, aluminate and oxynitride glasses", "design": {"Al": 53, "Mg": 0, "Sr": 12, "La": 0, "Y": 0, "Sc": 0, "Ta": 0, "Ti": 0, "nitrogen": 15}, "nominal_atomic_percent": {"Al": 21.18, "Si": 13.99, "Sr": 4.8, "O": 51.03, "N": 9.01}, "method": "One small cell of this glass, which a learned potential quenched from the melt. r²SCAN in the DFT code relaxed the atoms without spin, in a cell whose volume the potential had set, and HSE06 was run on the result. A gap lies between a cell's highest filled and lowest empty levels at Γ, so tail and defect states count. The formation energy is from the elements' crystals and O₂ and N₂ molecules, with no correction. The quench is many orders of magnitude faster than any real melt's, and the glass has no hydrogen or pores, so a deposited film may be denser or lighter. This composition may crystallise, unmix or lose nitrogen when it is really melted.", "check_against_measurements": "None of these values has been checked against measurements.", "atoms_in_the_cell": {"Al": 17, "N": 7, "O": 41, "Si": 11, "Sr": 4}, "shows_crystalline_order": false, "formation_energy_ev_per_atom": -2.8, "r2scan_gap_ev": 3.205, "hse06_gap_ev": 4.089, "relaxation": {"converged": true, "steps": 10, "energy_change_ev": -0.143, "largest_force_left_ev_per_angstrom": 0.035}, "structure_from_the_learned_potential": {"cubic_cell_side_angstrom": 10.113, "positions_angstrom": {"Al": [[1.96, 7.98, 1.196], [1.163, 6.283, 3.681], [6.291, 7.039, 6.173], [5.821, 5.21, 8.846], [7.367, 9.114, 4.967], [4.762, 6.694, 0.908], [7.231, 4.345, 1.33], [8.087, 4.186, 7.158], [2.479, 5.357, 9.324], [4.882, 2.603, 2.572], [6.568, 8.21, 8.86], [5.508, 0.245, 6.894], [7.055, 6.927, 3.12], [9.036, 7.558, 0.61], [0.175, 9.026, 8.659], [2.849, 0.85, 8.134], [4.621, 9.779, 0.241]], "N": [[8.957, 2.569, 6.778], [8.914, 3.305, 1.375], [6.324, 6.678, 7.895], [0.808, 4.682, 2.775], [7.969, 2.618, 4.09], [2.982, 5.653, 3.764], [3.19, 9.317, 1.463]], "O": [[8.251, 8.415, 9.421], [9.633, 0.568, 8.365], [4.075, 4.793, 8.741], [1.864, 9.538, 8.269], [5.264, 6.882, 2.671], [6.994, 3.923, 8.53], [5.991, 9.894, 8.514], [1.567, 2.18, 8.093], [5.341, 3.557, 4.021], [6.07, 8.871, 6.11], [4.899, 6.431, 5.3], [9.338, 5.348, 7.259], [0.514, 8.242, 0.159], [1.768, 5.91, 7.8], [3.785, 1.05, 9.594], [6.209, 0.085, 0.98], [2.268, 3.049, 4.483], [6.075, 5.526, 0.516], [3.687, 8.431, 4.009], [7.28, 5.123, 3.048], [6.576, 9.449, 3.483], [3.831, 0.682, 6.707], [9.073, 5.835, 0.937], [7.491, 7.324, 4.777], [5.239, 8.075, 10.099], [0.881, 1.163, 5.863], [8.463, 0.684, 2.033], [8.546, 0.198, 5.309], [4.47, 0.97, 3.016], [6.483, 1.564, 6.23], [0.322, 1.851, 3.179], [6.178, 2.95, 1.468], [2.205, 0.317, 3.926], [0.044, 7.893, 7.338], [3.279, 3.331, 2.114], [7.033, 4.59, 5.741], [2.989, 6.55, 0.544], [1.063, 7.65, 2.659], [7.879, 8.078, 1.934], [1.186, 4.402, 0.114], [0.817, 6.525, 5.377]], "Si": [[1.394, 1.648, 4.392], [6.906, 3.969, 4.244], [2.385, 4.174, 3.181], [0.004, 4.586, 1.271], [0.413, 6.355, 6.971], [0.186, 1.678, 7.33], [8.883, 2.171, 2.68], [3.478, 9.819, 3.036], [4.147, 6.841, 3.932], [8.0, 1.708, 5.623], [7.247, 9.694, 2.069]], "Sr": [[1.809, 1.901, 0.659], [7.431, 1.638, 9.505], [4.005, 4.133, 6.165], [1.994, 8.864, 5.916]]}}, "structure_relaxed_by_dft": {"cubic_cell_side_angstrom": 10.113, "positions_angstrom": {"Al": [[1.944, 7.996, 1.215], [1.157, 6.3, 3.691], [6.363, 6.99, 6.166], [5.83, 5.163, 8.845], [7.425, 9.105, 4.958], [4.749, 6.671, 0.905], [7.21, 4.31, 1.327], [8.114, 4.202, 7.187], [2.47, 5.359, 9.344], [4.884, 2.618, 2.638], [6.542, 8.169, 8.836], [5.511, 0.195, 6.876], [7.07, 6.897, 3.095], [9.011, 7.574, 0.58], [0.205, 9.025, 8.644], [2.868, 0.817, 8.1], [4.643, 9.762, 0.166]], "N": [[8.977, 2.581, 6.78], [8.899, 3.325, 1.389], [6.332, 6.623, 7.89], [0.835, 4.736, 2.73], [7.919, 2.593, 4.1], [2.979, 5.682, 3.801], [3.192, 9.339, 1.428]], "O": [[8.223, 8.411, 9.389], [9.649, 0.557, 8.336], [4.064, 4.778, 8.769], [1.89, 9.509, 8.272], [5.266, 6.884, 2.665], [7.018, 3.886, 8.558], [5.892, 9.848, 8.536], [1.597, 2.158, 8.082], [5.322, 3.587, 4.087], [6.196, 8.839, 6.159], [4.923, 6.489, 5.295], [9.362, 5.358, 7.35], [0.502, 8.246, 0.157], [1.813, 5.903, 7.779], [3.787, 1.061, 9.563], [6.196, 0.071, 0.98], [2.227, 3.074, 4.47], [6.062, 5.498, 0.52], [3.692, 8.455, 4.006], [7.271, 5.1, 3.047], [6.592, 9.504, 3.513], [3.826, 0.551, 6.675], [9.072, 5.849, 0.919], [7.547, 7.317, 4.735], [5.221, 8.033, 10.083], [0.912, 1.159, 5.859], [8.447, 0.696, 2.025], [8.594, 0.205, 5.299], [4.465, 0.983, 3.053], [6.538, 1.509, 6.308], [0.286, 1.884, 3.199], [6.166, 2.926, 1.505], [2.166, 0.332, 3.864], [0.06, 7.892, 7.321], [3.297, 3.36, 2.117], [7.091, 4.63, 5.747], [2.969, 6.546, 0.568], [1.065, 7.676, 2.691], [7.862, 8.086, 1.929], [1.157, 4.398, 0.082], [0.819, 6.471, 5.394]], "Si": [[1.381, 1.656, 4.38], [6.89, 3.972, 4.28], [2.387, 4.201, 3.172], [10.107, 4.596, 1.259], [0.427, 6.347, 6.988], [0.204, 1.681, 7.319], [8.849, 2.179, 2.691], [3.47, 9.838, 3.009], [4.16, 6.867, 3.93], [8.016, 1.692, 5.641], [7.229, 9.711, 2.081]], "Sr": [[1.876, 1.917, 0.621], [7.395, 1.575, 9.434], [3.721, 4.433, 6.217], [1.964, 8.885, 5.899]]}}, "run_times": ["a learned potential's quench at 7 K/ps in LAMMPS, 4 melts to a run, 4 runs (398 to 403 atoms): 3,564 to 5,269 s each on 4 vCPUs (AMD EPYC).", "a learned potential's quench of 6 small cells in LAMMPS (80 atoms): 328 s on 4 vCPUs (AMD EPYC).", "r²SCAN relaxation, 6 runs (80 to 83 atoms): 23 to 142 s each on 16 vCPUs (AMD EPYC, Intel Xeon).", "r²SCAN single point, 6 runs (80 to 83 atoms): 6 to 9 s each on 16 vCPUs (AMD EPYC, Intel Xeon).", "HSE06 single point, 6 runs (80 to 83 atoms): 17 to 43 s each on 16 vCPUs (AMD EPYC, Intel Xeon)."]}